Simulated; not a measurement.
{"material": "amorphous Ge₃₄Sb₁₆Te₄₂Se₈", "family": "chalcogenide glasses", "design": {"Ge": 34, "As": 0, "Sb": 16, "Si": 0, "Ga": 0, "chalcogens": {"Te": 84, "Se": 16}}, "nominal_atomic_percent": {"Ge": 34, "Sb": 16, "Te": 42.0, "Se": 8.0}, "method": "One small cell of this glass, which a learned potential quenched from the melt. r²SCAN-D3 in the DFT code relaxed the atoms without spin, in a cell whose volume the potential had set, and HSE06 was run on the result. A gap lies between a cell's highest filled and lowest empty levels at Γ. The gap without tail states leaves about four orbitals per hundred atoms out of each band. The formation energy is from the elements' crystals, with no correction. The quench is many orders of magnitude faster than any real melt's, and the glass has no hydrogen or pores, so a deposited film may be denser or lighter. This composition may crystallise or unmix when it is really melted. In tests r²SCAN-D3 lowered the potential's resting cells by 20 to 75 meV/atom, so the potential's structures are approximate.", "check_against_measurements": "None of these values has been checked against measurements.", "atoms_in_the_cell": {"Ge": 27, "Sb": 12, "Se": 6, "Te": 33}, "shows_crystalline_order": false, "formation_energy_ev_per_atom": 0.023, "r2scan_gap_ev": 0.21, "r2scan_gap_without_tail_states_ev": 0.924, "hse06_gap_ev": 0.298, "hse06_gap_without_tail_states_ev": 1.184, "relaxation": {"converged": true, "steps": 7, "energy_change_ev": -1.597, "largest_force_left_ev_per_angstrom": 0.059}, "structure_from_the_learned_potential": {"cubic_cell_side_angstrom": 13.486, "positions_angstrom": {"Ge": [[10.124, 4.868, 10.923], [4.469, 3.041, 0.266], [11.85, 2.283, 2.057], [6.325, 10.781, 8.24], [2.568, 7.807, 0.757], [8.107, 11.807, 6.798], [1.853, 10.056, 13.185], [12.032, 8.916, 1.098], [7.966, 7.144, 9.349], [4.464, 5.445, 8.853], [4.903, 12.341, 12.245], [9.379, 5.563, 1.771], [9.11, 2.343, 4.76], [3.832, 12.303, 5.109], [5.969, 8.336, 8.485], [8.896, 1.202, 0.355], [6.899, 0.333, 9.546], [2.398, 8.989, 3.009], [8.967, 12.116, 3.31], [0.684, 3.901, 12.851], [10.569, 12.114, 9.952], [7.025, 4.646, 5.671], [2.303, 4.391, 8.242], [9.718, 9.882, 4.059], [5.965, 7.879, 2.9], [10.881, 7.234, 11.427], [12.829, 4.814, 7.136]], "Sb": [[6.526, 3.774, 9.412], [5.084, 11.586, 1.366], [13.088, 1.664, 9.188], [2.176, 11.491, 1.959], [13.451, 7.783, 10.824], [2.749, 1.376, 1.603], [1.284, 1.782, 5.329], [12.539, 8.928, 8.273], [4.728, 1.505, 11.568], [0.418, 7.845, 4.52], [12.718, 0.056, 0.103], [6.698, 4.361, 1.257]], "Se": [[7.423, 1.622, 11.762], [11.928, 2.609, 6.891], [9.864, 10.246, 6.407], [9.728, 8.673, 9.853], [12.088, 9.858, 3.348], [7.125, 12.647, 4.769]], "Te": [[4.486, 9.366, 4.549], [12.775, 10.506, 12.554], [10.707, 3.923, 13.433], [1.507, 8.953, 6.906], [0.889, 3.414, 2.199], [1.348, 1.259, 12.071], [10.877, 0.816, 11.626], [10.805, 4.264, 3.803], [0.033, 6.776, 1.155], [7.244, 1.99, 2.662], [7.589, 5.743, 11.604], [1.101, 12.403, 5.184], [7.039, 11.349, 10.797], [9.255, 0.353, 8.135], [8.451, 12.003, 0.763], [2.952, 11.086, 11.064], [10.866, 0.279, 4.098], [11.335, 6.876, 6.525], [4.155, 12.094, 7.805], [8.739, 5.018, 7.883], [9.696, 8.067, 0.241], [5.194, 6.636, 6.581], [2.327, 1.717, 8.132], [1.597, 5.049, 5.724], [4.159, 7.644, 10.215], [3.948, 1.708, 4.239], [8.401, 7.567, 3.933], [3.174, 4.968, 12.541], [5.685, 2.613, 6.9], [4.867, 5.466, 3.067], [0.093, 4.976, 9.735], [12.927, 12.341, 8.66], [5.567, 8.931, 0.477]]}}, "structure_relaxed_by_dft": {"cubic_cell_side_angstrom": 13.486, "positions_angstrom": {"Ge": [[9.877, 4.71, 11.046], [4.326, 2.895, 0.413], [11.7, 2.145, 1.729], [6.35, 10.803, 8.241], [2.787, 7.646, 0.646], [8.161, 11.779, 6.793], [1.914, 9.947, 13.103], [12.086, 8.882, 1.104], [7.854, 7.129, 9.448], [4.467, 5.458, 8.903], [4.943, 12.217, 12.349], [9.189, 5.576, 1.892], [9.075, 2.519, 4.742], [3.979, 12.405, 4.996], [5.928, 8.309, 8.34], [8.997, 1.075, 0.43], [6.778, 0.473, 9.63], [2.521, 8.756, 3.018], [9.161, 12.156, 3.325], [0.631, 3.966, 12.691], [10.491, 12.195, 9.806], [7.029, 4.819, 5.602], [2.319, 4.433, 8.114], [9.869, 9.988, 4.198], [6.13, 7.969, 2.93], [10.748, 7.085, 11.476], [12.755, 4.856, 7.087]], "Sb": [[6.461, 3.675, 9.342], [5.119, 11.319, 1.484], [13.098, 1.652, 9.118], [2.254, 11.264, 1.901], [13.406, 7.708, 11.069], [2.5, 1.355, 1.681], [1.23, 1.643, 5.302], [12.696, 8.921, 8.433], [4.735, 1.376, 11.771], [0.478, 7.778, 4.603], [12.681, 0.243, 13.285], [6.588, 4.146, 1.175]], "Se": [[7.425, 1.616, 11.903], [11.778, 2.682, 6.924], [10.12, 10.398, 6.526], [9.622, 8.633, 9.971], [12.163, 9.918, 3.325], [7.192, 12.477, 4.691]], "Te": [[4.612, 9.495, 4.513], [12.849, 10.302, 12.361], [10.496, 4.088, 0.082], [1.59, 8.907, 6.937], [0.674, 3.5, 2.025], [1.389, 1.441, 11.898], [10.743, 0.946, 11.407], [10.674, 4.55, 3.913], [0.157, 6.82, 1.204], [7.299, 1.875, 2.68], [7.399, 5.764, 11.643], [1.29, 12.298, 5.394], [7.07, 11.458, 10.816], [9.105, 0.414, 8.092], [8.786, 11.838, 0.8], [2.907, 11.2, 11.046], [10.88, 0.372, 4.24], [11.258, 6.996, 6.827], [4.369, 12.352, 7.743], [8.629, 5.028, 7.96], [9.712, 8.015, 0.38], [5.033, 6.543, 6.528], [2.323, 1.744, 8.055], [1.518, 4.995, 5.536], [4.031, 7.788, 10.093], [3.827, 1.879, 4.16], [8.544, 7.735, 4.217], [3.233, 4.872, 12.558], [5.707, 2.738, 6.722], [4.974, 5.51, 3.072], [0.17, 4.911, 9.625], [12.876, 12.367, 8.58], [5.757, 8.766, 0.388]]}}, "run_times": ["a learned potential's quench at 0.5 K/ps in LAMMPS, 4 melts to a run, 4 runs (400 atoms): 5,956 to 7,638 s each on 4 vCPUs (AMD EPYC).", "a learned potential's quench of 6 small cells in LAMMPS (78 atoms): 205 s on 4 vCPUs (AMD EPYC).", "r²SCAN-D3 relaxation, 6 runs (76 to 84 atoms): 133 to 515 s each on 16 vCPUs (AMD EPYC, Intel Xeon).", "r²SCAN-D3 single point, 6 runs (76 to 84 atoms): 9 to 28 s each on 16 vCPUs (AMD EPYC, Intel Xeon).", "HSE06 single point, 6 runs (76 to 84 atoms): 25 to 77 s each on 16 vCPUs (AMD EPYC, Intel Xeon)."]}